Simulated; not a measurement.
{"formula": "Ni12As5", "space_group": "I4/m", "property": "plasma frequency and Fermi velocity", "method": {"name": "r²SCAN", "program": "The DFT code and BoltzTraP2 26.3.1", "known_error": "In our tests on 28 metals, its plasma frequencies missed the measured ones by 13% in the median and were mostly too high, most of all in the magnets Fe and FeSn, at 1.7 and 2.6 times the measured."}, "notes": ["BoltzTraP2 interpolated the bands from 1155 irreducible k-points. The sums over the Fermi surface are at 300 K, without spin–orbit coupling. The plasma frequency is Drude's, unscreened. All electrons are taken to have one mean free path λ, which isn't calculated. Correlations that make electrons heavier are left out."], "caution": "The crystal's structure or ground state is in some doubt; see the notes after the results.", "values": {"plasma_frequency_eV": 3.03, "rms_fermi_velocity_1e5_m_per_s": 2.71, "resistivity_times_mean_free_path_1e-16_ohm_m2": 16.0, "lowest_plasma_frequency_eV": 2.73, "highest_plasma_frequency_eV": 3.56, "resistivity_times_mean_free_path_along_best_axis_1e-16_ohm_m2": 11.1, "resistivity_times_mean_free_path_along_worst_axis_1e-16_ohm_m2": 20.5}, "structure": {"cell": {"a": 8.823, "c": 5.214}, "sites": [["Ni", "8h", 0.0653, 0.354, 0], ["Ni", "16i", 0.1177, 0.8147, 0.2468], ["As", "2a", 0, 0, 0], ["As", "8h", 0.1928, 0.5841, 0]], "relaxed_in": "r²SCAN", "starting_structure": "a guess, made by putting other elements into another crystal's structure, and relaxing or resizing it with learned potentials"}, "ground_state": {"method": "r²SCAN", "program": "dft", "energy_above_hull_meV_per_atom": 0, "magnetic_order": "none"}, "notes_on_the_results": {"notes": ["The plasma frequency is 2.73 eV in the ab plane and 3.56 along c, with a root mean square of 3.03. On their own k-mesh, these sums have 0.57 states per eV and atom at the Fermi level.", "The resistivity times λ is 20.5 × 10⁻¹⁶ Ω m² in the ab plane and 11.1 along c, with a harmonic mean of 16.0.", "The remaining notes are on the crystal's structure and ground state.", "Learned potentials relaxed some other structures of this formula and put them higher, and DFT didn't calculate them, so one may still be lower."]}, "run_times": {"this_property": ["r²SCAN single point with band energies, 8 runs (17 atoms, 256 k-points): from 20 s (bands at 168 k-points) to 76 s (bands at 577 k-points) on 16 vCPUs, summing to 5.4 min.", "BoltzTraP2, band interpolation and Boltzmann transport, 4 runs (17 atoms, 10 bands): from 3 s (168 irreducible k-points) to 8 s (1,155 irreducible k-points) on 4 vCPUs (AMD EPYC), summing to 20 s.", "Together these used 88 vCPU-minutes."]}}